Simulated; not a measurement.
{"material": "P6₃mc ZnS(0001)A [4H polytype] on R-3m TlErS₂(0001)", "family": "junctions of semiconductors and insulators", "design": {"substrate": "TlErS2", "film": "ZnS P6_3mc", "fit": 1}, "method": "One abrupt interface between two stoichiometric slabs in vacuum, at 0 K, with the film strained to the substrate. Indices are on the axes of each space group's standard setting. Each crystal was relaxed beforehand in r²SCAN+rVV10 in VASP. The learned potential PET-MAD ranked its faces and endings, and with D3 chose the arrangement, and but for magnetic metals and some other magnets set the film's thinning and inner displacements and each slab's far face, which DFT holds as they are. r²SCAN+rVV10 in our DFT code (PAW, 480 eV, dipole correction) relaxed up to 6 Å on each side of the interface, and the same atoms of each slab alone, for up to three pairs of endings. The values are those of the pair with the highest work of separation less the cost of its two cuts, which is the potential's less what the bare slabs gain in DFT. Band edges are those of the unstrained bulk crystals in HSE06, plus any spin–orbit shift from r²SCAN in VASP, lined up by the atoms' potentials in each slab's middle, and followed to the interface along any field there.", "check_against_measurements": {"summary": "The valence offsets were compared with published measurements on 103 pairs, whatever face was measured, and the conduction offsets on 40, many of them derived from measured gaps. They were 0.91 and 0.93 eV off (root mean square). Half of the valence offsets were within 0.38 eV, but 19 missed by over 1 eV, and the worst by 3.9 eV. Sorted afterwards, those with a face that is said to be made neutral by a partly filled plane, or with a warning of a field, did no better than predicting no change, and those with a gap of over 6 eV were about 1.2 eV off. The work and the dipole are unchecked. About a fifth of the library was added after this comparison: most of its magnets, ordered alloys and semimetals, every crystal of over 24 atoms, and those with Pr, Nd or a noble gas.", "properties": {"valence offset": {"bar": "missed, with a mean error in a change of 0.92 eV, against a bar of 0.35 and 1.76 for predicting no change", "least_change_taken_as_resolved": "0.95 eV"}, "conduction offset": {"bar": "missed, with a mean error in a change of 0.70 eV, against a bar of 0.35 and 1.42 for predicting no change", "least_change_taken_as_resolved": "0.95 eV"}}}, "warnings": ["The 4f electrons of Er are held in the core, as for a trivalent atom, by pslibrary's PAW files with an added f projector that was set by agreement with VASP.", "Nothing tests how far the two crystals would react in time, or whether this interface could be grown. Other faces, endings or oxygen contents can give very different values."], "caution": "Some of these results are doubtful; see the notes after them.", "substrate": {"formula": "TlErS2", "space_group": "R-3m", "lattice_lengths_A": [3.945, 3.945, 22.409], "face": "(0001)", "cells_in_the_ending": 2, "outer_planes_before_relaxing": "Tl, S₂ at 2.3 Å", "on_the_relaxed_bare_face": "each element's outermost atom lies at a depth of 0.0 Å for Tl, 1.8 Å for S and 3.3 Å for Er", "hse06_gap_eV": 1.81, "r2scan_rvv10_gap_without_spin_orbit_coupling_eV": 1.59, "spin_orbit_coupling_included": true, "bare_ionisation_energy_eV": 4.16, "bare_electron_affinity_eV": 2.35}, "film": {"formula": "ZnS", "space_group": "P6_3mc", "lattice_lengths_A": [3.796, 3.796, 12.425], "face": "(0001)A", "cells_in_the_ending": 4, "outer_planes_before_relaxing": "S, Zn₄ at 2.3 Å", "on_the_relaxed_bare_face": "each element's outermost atom lies at a depth of 0.0 Å for S and 1.5 Å for Zn", "note": "The lattice lengths are the unstrained crystal's, and the bare levels the strained film's.", "hse06_gap_eV": 3.44, "r2scan_rvv10_gap_without_spin_orbit_coupling_eV": 2.73, "spin_orbit_coupling_included": true, "bare_ionisation_energy_eV": 7.63, "bare_electron_affinity_eV": 4.19}, "fit": "4 cells of ZnS(0001)A on 4 of TlErS₂(0001), with [1-210] along [1-210], in 53.9 Å² and 112 atoms; the film is strained by +3.9% and +3.9% in the plane and −2.3% along its normal", "values": {"valence_offset_eV": -1.78, "conduction_offset_eV": -0.15, "work_of_separation_J_per_m2": 0.39, "shortest_distance_across_A": 2.77, "interface_dipole_eV": 1.69, "alignment": "between types I and II, as the two conduction edges are nearly level"}, "standard_errors": {}, "definitions": {"valence_offset_eV": "The film's valence edge less the substrate's.", "conduction_offset_eV": "The film's conduction edge less the substrate's.", "work_of_separation_J_per_m2": "The energy to part the interface into two relaxed slabs, with the film still strained.", "shortest_distance_across_A": "The shortest distance between an atom of the substrate and one of the film.", "interface_dipole_eV": "How far joining raises the film's levels against the substrate's, from where a common vacuum level puts them."}, "search": ["the learned potential PET-MAD, with D3's dispersion, relaxed 32 placings of 2 pairs of endings, and has a work of separation of 0.36 J/m² for this one", "TlErS₂(0001) is made neutral by a partly filled outer plane, and ends, before relaxing and in 2 cells of its face, in Tl, S₂ at 2.3 Å", "ZnS(0001)A is made neutral by a partly filled outer plane, and ends, before relaxing and in 4 cells of its face, in S, Zn₄ at 2.3 Å", "this ZnS is the 4H polytype, with four planes of anions to a repeat", "the potential has no spin, and was given Y in place of Er"], "other_endings": ["in the same DFT with ZnS ending in another arrangement of the same planes, which ranks 0.08 J/m² behind: valence offset −1.65 eV, conduction offset −0.03 eV, dipole +1.06 eV and work of separation 0.28 J/m², with a bare ionisation energy of 6.88 eV for ZnS and Zn–Tl nearest across (its joined cell's furthest atom, of S, moved 2.78 Å; less sure, for a rearranged joined cell and a rearranged bare slab)"], "bonding": "shortest distance across 2.77 Å (Zn–Tl, the film's atom first); contacts within 1.17 times their covalent radii and 0.7 Å of both atoms' shortest: Zn–Tl 3.7 per nm² at 2.77–2.86 Å", "structure": {"cell_A": [[-7.891, 0.0, 0.0], [3.945, -6.834, 0.0], [0.0, 0.0, 60.48]], "symbols": "Tl S S Er Er S S Tl Tl S S Er Er S S Tl Tl S S Er Er S S Tl Tl S S Er Er S S Tl Tl S S Er Er S S Tl Tl S S Er Er S S Tl S S S Zn Zn Zn Zn S S S S Zn Zn Zn Zn S S S S Zn Zn Zn Zn S S S S Zn Zn Zn Zn S S S S Zn Zn Zn Zn S S S S Zn Zn Zn Zn S S S S Zn Zn Zn Zn S S S S Zn Zn Zn Zn S", "substrate_atoms": 48, "positions_from_the_learned_potential_A": [[-2.07, -3.47, 7.0], [-3.92, -4.54, 8.93], [-0.04, -4.57, 8.86], [0.01, -2.27, 10.37], [-1.99, -5.7, 10.44], [-1.94, -3.39, 11.93], [1.94, -3.43, 11.91], [-0.0, -4.56, 14.16], [-3.95, -4.56, 14.16], [-1.97, -5.69, 16.42], [-0.0, -2.28, 16.42], [1.97, -3.42, 17.9], [-1.97, -3.42, 17.9], [-0.0, -4.56, 19.38], [-3.95, -4.56, 19.38], [-0.0, -2.28, 21.63], [-1.97, -5.69, 21.63], [-2.03, -3.47, 23.81], [-5.86, -3.42, 23.85], [-3.96, -4.6, 25.47], [0.03, -4.6, 25.28], [-0.05, -2.32, 26.68], [-1.89, -5.69, 26.94], [-1.41, -3.21, 28.82], [-4.04, -0.05, 7.0], [-5.89, -1.12, 8.93], [-2.01, -1.16, 8.86], [1.99, -5.68, 10.37], [-3.96, -2.28, 10.44], [0.03, -6.81, 11.93], [-0.03, -0.01, 11.91], [-1.97, -1.14, 14.16], [-5.92, -1.14, 14.16], [-3.95, -2.28, 16.42], [1.97, -5.69, 16.42], [3.95, -6.83, 17.9], [-0.0, -6.83, 17.9], [-1.97, -1.14, 19.38], [-5.92, -1.14, 19.38], [1.97, -5.69, 21.63], [-3.95, -2.28, 21.63], [-3.99, -0.04, 23.77], [-3.89, -6.81, 23.85], [-5.9, -1.16, 25.39], [-1.98, -1.13, 25.27], [1.93, -5.75, 26.82], [-3.86, -2.26, 26.91], [-4.16, -0.22, 28.79], [-3.81, -0.14, 53.48], [-5.8, -3.6, 53.48], [-1.81, -3.6, 53.48], [-2.27, -1.56, 52.62], [-3.81, -4.22, 52.62], [0.14, -4.72, 52.68], [-5.35, -1.56, 52.63], [-1.83, -1.31, 50.35], [-3.8, -4.73, 50.35], [0.14, -4.72, 50.31], [-5.78, -1.31, 50.36], [-3.8, -0.15, 49.65], [-5.79, -3.59, 49.65], [-1.81, -3.59, 49.65], [-7.75, -0.17, 49.67], [-3.79, -0.17, 47.32], [-5.76, -3.59, 47.32], [-1.82, -3.59, 47.32], [-7.74, -0.17, 47.32], [-3.79, -2.45, 46.61], [2.13, -5.86, 46.61], [-1.82, -5.86, 46.61], [0.15, -2.45, 46.61], [-3.79, -2.45, 44.28], [2.13, -5.86, 44.28], [-1.82, -5.86, 44.28], [0.15, -2.45, 44.28], [-3.79, -0.17, 43.58], [-5.76, -3.58, 43.58], [-1.82, -3.58, 43.58], [-7.74, -0.17, 43.58], [-3.8, -0.17, 41.25], [-5.77, -3.59, 41.25], [-1.82, -3.59, 41.25], [-7.74, -0.17, 41.25], [-1.82, -1.31, 40.54], [-3.8, -4.72, 40.54], [0.15, -4.72, 40.54], [-5.77, -1.31, 40.54], [-1.83, -1.31, 38.21], [-3.8, -4.73, 38.21], [0.15, -4.73, 38.21], [-5.77, -1.31, 38.21], [-3.8, -0.17, 37.51], [-5.77, -3.59, 37.51], [-1.83, -3.59, 37.51], [-7.74, -0.17, 37.51], [-3.74, -0.12, 35.12], [-5.76, -3.58, 35.16], [-1.89, -3.6, 35.2], [-7.76, -0.13, 35.16], [-3.83, -2.4, 34.49], [2.18, -5.81, 34.27], [-1.82, -5.88, 34.49], [0.11, -2.45, 34.66], [-3.83, -2.35, 32.11], [2.29, -5.73, 31.84], [-1.8, -5.87, 32.11], [0.01, -2.5, 32.39], [-3.65, -0.04, 31.57], [-5.92, -3.24, 31.22], [-1.91, -3.58, 31.84], [-7.52, -0.44, 31.24], [-6.54, -1.72, 29.61]], "relaxed_positions_A": [[-2.07, -3.47, 7.0], [-3.92, -4.54, 8.93], [-0.04, -4.57, 8.86], [0.01, -2.27, 10.37], [-1.99, -5.7, 10.44], [-1.94, -3.39, 11.93], [1.94, -3.43, 11.91], [0.0, -4.56, 14.16], [-3.95, -4.56, 14.16], [-1.97, -5.69, 16.42], [0.0, -2.28, 16.42], [1.97, -3.42, 17.9], [-1.97, -3.42, 17.9], [0.0, -4.56, 19.38], [-3.95, -4.56, 19.38], [0.0, -2.28, 21.63], [-1.97, -5.69, 21.63], [-2.03, -3.48, 23.89], [-5.87, -3.42, 23.94], [-3.97, -4.6, 25.49], [0.02, -4.61, 25.3], [-0.06, -2.33, 26.69], [-1.89, -5.7, 26.94], [-1.22, -3.12, 28.89], [-4.04, -0.05, 7.0], [-5.89, -1.12, 8.93], [-2.01, -1.16, 8.86], [1.99, -5.68, 10.37], [-3.96, -2.28, 10.44], [0.03, -6.81, 11.93], [-0.03, -0.01, 11.91], [-1.97, -1.14, 14.16], [-5.92, -1.14, 14.16], [-3.95, -2.28, 16.42], [1.97, -5.69, 16.42], [3.95, -6.83, 17.9], [0.0, -6.83, 17.9], [-1.97, -1.14, 19.38], [-5.92, -1.14, 19.38], [1.97, -5.69, 21.63], [-3.95, -2.28, 21.63], [-3.99, -0.05, 23.84], [-3.9, -6.83, 23.94], [-5.9, -1.16, 25.41], [-1.99, -1.13, 25.3], [1.91, -5.75, 26.82], [-3.88, -2.26, 26.91], [-4.14, -0.2, 28.74], [-3.81, -0.09, 53.45], [-5.8, -3.55, 53.45], [-1.81, -3.55, 53.45], [-2.27, -1.51, 52.59], [-3.81, -4.18, 52.59], [0.14, -4.67, 52.64], [-5.35, -1.51, 52.6], [-1.83, -1.26, 50.32], [-3.8, -4.68, 50.32], [0.14, -4.67, 50.28], [-5.78, -1.26, 50.33], [-3.8, -0.1, 49.62], [-5.79, -3.55, 49.62], [-1.81, -3.55, 49.62], [-7.75, -0.12, 49.64], [-3.79, -0.12, 47.28], [-5.76, -3.54, 47.28], [-1.82, -3.54, 47.28], [-7.74, -0.12, 47.28], [-3.79, -2.4, 46.58], [2.13, -5.82, 46.58], [-1.82, -5.82, 46.58], [0.15, -2.4, 46.58], [-3.79, -2.4, 44.24], [2.13, -5.82, 44.24], [-1.82, -5.82, 44.24], [0.15, -2.4, 44.24], [-3.79, -0.12, 43.55], [-5.76, -3.54, 43.55], [-1.82, -3.54, 43.55], [-7.74, -0.12, 43.55], [-3.8, -0.12, 41.22], [-5.77, -3.54, 41.22], [-1.82, -3.54, 41.22], [-7.74, -0.12, 41.22], [-1.82, -1.26, 40.51], [-3.8, -4.68, 40.51], [0.15, -4.68, 40.51], [-5.77, -1.26, 40.51], [-1.83, -1.26, 38.17], [-3.8, -4.68, 38.17], [0.15, -4.68, 38.17], [-5.77, -1.26, 38.17], [-3.8, -0.12, 37.48], [-5.77, -3.54, 37.48], [-1.83, -3.54, 37.48], [-7.74, -0.12, 37.48], [-3.75, -0.09, 35.1], [-5.75, -3.55, 35.14], [-1.89, -3.57, 35.18], [-7.75, -0.1, 35.14], [-3.82, -2.36, 34.43], [2.18, -5.78, 34.23], [-1.81, -5.84, 34.43], [0.11, -2.43, 34.65], [-3.8, -2.32, 32.07], [2.29, -5.71, 31.84], [-1.79, -5.83, 32.07], [-0.01, -2.48, 32.39], [-3.66, -0.01, 31.46], [-5.91, -3.16, 31.25], [-1.89, -3.56, 31.63], [-7.54, -0.4, 31.25], [-6.56, -1.68, 29.59]], "largest_force_eV_per_A": 0.062}, "notes_on_the_results": {"known_limit": "Where our DFT code holds a lanthanide's 4f shell in the core, it uses pslibrary's PAW files with an added f projector. That projector was set by agreement with VASP, so a repeat in VASP isn't wholly independent. ", "warnings": ["TlErS₂'s bare levels, and so the dipole, are those of its partly filled plane, and may be far from a real surface's. So may the line-up, where the crystals hardly bond.", "Alone, the slab of ZnS has states deep in its gap, as a face that isn't fully reconstructed does. Its bare levels, the dipole and the work may therefore be far from a real surface's, and so may the line-up where the crystals hardly bond.", "The joined cell has rearranged, moving an atom of S in ZnS by 2.0 Å, and another search could end elsewhere.", "Alone, the slab of ZnS has rearranged, moving an atom of S by 2.6 Å. Its bare levels are that slab's, and the work is measured against it."]}, "run_times": ["structure search with the learned potential PET-MAD and D3 (112 atoms): 217 s on 16 vCPUs (AMD EPYC).", "r²SCAN+rVV10 potentials and edges of a bulk crystal in our DFT code, 2 runs (4 to 8 atoms): 5 to 7 s each on 16 vCPUs (AMD EPYC).", "HSE06 band edges of a bulk crystal in our DFT code (4 atoms): 23 s on 16 vCPUs (AMD EPYC).", "HSE06 band edges of a bulk crystal in our DFT code (8 atoms): 20 s on 16 vCPUs (Intel Xeon).", "r²SCAN+rVV10 relaxation of a slab in our DFT code, 5 runs (48 to 112 atoms): 66 to 462 s each on 16 vCPUs (Intel Xeon).", "r²SCAN+rVV10 single point of a slab in our DFT code, 5 runs (48 to 112 atoms): 68 to 267 s each on 16 vCPUs (Intel Xeon)."]}